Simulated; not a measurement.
{"formula": "LaCu6Al5", "space_group": "Fddd", "property": "Bader charges", "method": {"name": "r²SCAN, with Bader's analysis of the density", "program": "our DFT code", "known_error": "In our tests on over 100 crystals, our DFT code's and VASP's mean charges of an element differed by 0.01 e in the median, and by about 0.3 e at most, in perchlorates, where our DFT code's match a calculation with all the electrons."}, "notes": ["Sites are numbered by element in the order of the structure's list, and are given only where an element's atoms differ by 0.05 e or more.", "A Bader charge is not an oxidation state: in a salt it's usually smaller, and in an alloy it also counts how the atoms share the space.", "Our own script averages the atoms' charges, and gives any maximum of the density on a bond between two like atoms of a non-metal or metalloid to those atoms.", "Electrons between the atoms, as in an electride, count as an atom's unless the density has a maximum there."], "structure": {"origin_choice": 2, "cell": {"a": 6.608, "b": 14.378, "c": 14.941}, "sites": [["La", "8a", 0.125, 0.125, 0.125], ["Cu", "16d", 0.5, 0.5, 0.5], ["Cu", "32h", 0.0635, 0.0392, 0.3372], ["Al", "8b", 0.125, 0.125, 0.625], ["Al", "32h", 0.0702, 0.3322, 0.0391]], "relaxed_in": "r²SCAN", "starting_structure": "a guess, made by putting other elements into another crystal's structure, and relaxing or resizing it with learned potentials"}, "values": {"mean_charges_e": {"La": 1.37, "Cu": -1.11, "Al": 1.06}, "charges_of_unlike_sites_e": {"Cu1": -1.3, "Cu2": -1.02, "Al1": 0.87, "Al2": 1.11}, "mean_basin_volumes_Å3": {"La": 21.2, "Cu": 17.2, "Al": 10.7}}, "ground_state": {"method": "r²SCAN", "program": "our DFT code", "energy_above_hull_meV_per_atom": 0, "magnetic_order": "none"}, "run_times": {"this_property": ["Our DFT code, r²SCAN single point with Bader charges (24 atoms, 256 k-points): 57 s on 16 vCPUs (Intel Xeon)."]}}